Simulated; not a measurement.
{"series": "Paramagnetic defects on a site of Si in hafnon, HfSiO₄, at the charge +1", "what_changes": "what is there (a small v is a vacancy)", "about": "These values are gathered from the members' own records, and the series may have further members that aren't given here. A pair of members is compared in the methods that have both. The methods disagree on it if two put it in opposite orders, each by more than any stated margin, and it's otherwise too close to tell if one is within that margin. Signs are counted likewise. A percentage is null where the mean size is within the margin. Agreement between methods doesn't show that they're right.", "quantities": [{"quantity": "the principal hyperfine coupling of ¹⁷⁷Hf, for the shell and along the axis where it's largest in HSE06, in MHz", "methods_and_checks": ["These are calculated by DFT in VASP, in HSE06, a dielectric-dependent PBE0, r²SCAN and PBEsol, all at HSE06's static structure, with no spin–orbit coupling. Even in the hybrids, a small isotropic part can be off by tens of per cent or more for that reason, as each record's tests on radicals show. Each cell has one k-point. For the same spin density a coupling goes as 1/S. Against measured couplings, HSE06's median error in size was 7% for nuclei other than transition-metal guests' own, which passed our check, and 39% for those, which missed it: d³ and d⁵ ions were too small, and the d⁷ and d⁸ ions of Co, Ni and Cu too large."], "members": [{"member": "Al_Si, S = 1", "note": "perhaps not the lowest state", "HSE06": -7.87, "DD-PBE0": -7.94, "r²SCAN": -7.6, "PBEsol": -5.61}, {"member": "B_Si, S = 1", "note": "perhaps not the lowest state. In PBEsol its spin has another shape than in HSE06, and is probably another state's.", "HSE06": -9.22, "DD-PBE0": -9.19, "r²SCAN": -9.1, "PBEsol": -14.9}, {"member": "v_Si, S = 3/2", "note": "another state is close; never the lowest charge; perhaps not the lowest state", "HSE06": -6.04, "DD-PBE0": -6.17, "r²SCAN": -5.42, "PBEsol": -4.83}], "agreement": {"margin": 1.0, "all methods": {"on_each_member's_sign": {"agree": 3, "disagree": 0}, "on_each_pair's_order": {"agree": 2, "disagree": 0, "too_close_to_tell": 1}}, "DD-PBE0 against HSE06": {"on_each_member's_sign": {"agree": 3, "disagree": 0}, "on_each_pair's_order": {"agree": 3, "disagree": 0}, "mean_difference": -0.0567, "mean_absolute_difference_as_percent_of_the_mean_size": 1.0, "mean_absolute_difference_in_changes_between_members_as_percent_of_their_mean_size": 5.0}, "r²SCAN against HSE06": {"on_each_member's_sign": {"agree": 3, "disagree": 0}, "on_each_pair's_order": {"agree": 3, "disagree": 0}, "mean_difference": 0.337, "mean_absolute_difference_as_percent_of_the_mean_size": 4.4, "mean_absolute_difference_in_changes_between_members_as_percent_of_their_mean_size": 15.7}, "PBEsol against HSE06": {"on_each_member's_sign": {"agree": 3, "disagree": 0}, "on_each_pair's_order": {"agree": 2, "disagree": 0, "too_close_to_tell": 1}, "mean_difference": -0.737, "mean_absolute_difference_as_percent_of_the_mean_size": 39.6, "mean_absolute_difference_in_changes_between_members_as_percent_of_their_mean_size": 249.7}}}, {"quantity": "the principal hyperfine coupling of ¹⁷O, for the shell and along the axis where it's largest in HSE06, in MHz", "methods_and_checks": ["These are calculated by DFT in VASP, in HSE06, a dielectric-dependent PBE0, r²SCAN and PBEsol, all at HSE06's static structure, with no spin–orbit coupling. Even in the hybrids, a small isotropic part can be off by tens of per cent or more for that reason, as each record's tests on radicals show. Each cell has one k-point. For the same spin density a coupling goes as 1/S. Against measured couplings, HSE06's median error in size was 7% for nuclei other than transition-metal guests' own, which passed our check, and 39% for those, which missed it: d³ and d⁵ ions were too small, and the d⁷ and d⁸ ions of Co, Ni and Cu too large."], "members": [{"member": "Al_Si, S = 1", "note": "perhaps not the lowest state", "HSE06": -147.0, "DD-PBE0": -150.0, "r²SCAN": -142.0, "PBEsol": -72.6}, {"member": "B_Si, S = 1", "note": "perhaps not the lowest state. In PBEsol its spin has another shape than in HSE06, and is probably another state's.", "HSE06": -154.0, "DD-PBE0": -157.0, "r²SCAN": -162.0, "PBEsol": -26.6}, {"member": "v_Si, S = 3/2", "note": "another state is close; never the lowest charge; perhaps not the lowest state", "HSE06": -104.0, "DD-PBE0": -105.0, "r²SCAN": -119.0, "PBEsol": -86.6}], "agreement": {"margin": 1.0, "all methods": {"on_each_member's_sign": {"agree": 3, "disagree": 0}, "on_each_pair's_order": {"agree": 0, "disagree": 3}}, "DD-PBE0 against HSE06": {"on_each_member's_sign": {"agree": 3, "disagree": 0}, "on_each_pair's_order": {"agree": 3, "disagree": 0}, "mean_difference": -2.33, "mean_absolute_difference_as_percent_of_the_mean_size": 1.7, "mean_absolute_difference_in_changes_between_members_as_percent_of_their_mean_size": 4.0}, "r²SCAN against HSE06": {"on_each_member's_sign": {"agree": 3, "disagree": 0}, "on_each_pair's_order": {"agree": 3, "disagree": 0}, "mean_difference": -6.0, "mean_absolute_difference_as_percent_of_the_mean_size": 6.9, "mean_absolute_difference_in_changes_between_members_as_percent_of_their_mean_size": 40.0}, "PBEsol against HSE06": {"on_each_member's_sign": {"agree": 3, "disagree": 0}, "on_each_pair's_order": {"agree": 0, "disagree": 3}, "mean_difference": 73.1, "mean_absolute_difference_as_percent_of_the_mean_size": 54.1, "mean_absolute_difference_in_changes_between_members_as_percent_of_their_mean_size": 220.0}}}, {"quantity": "the principal hyperfine coupling of ²⁹Si, for the shell and along the axis where it's largest in HSE06, in MHz", "methods_and_checks": ["These are calculated by DFT in VASP, in HSE06, a dielectric-dependent PBE0, r²SCAN and PBEsol, all at HSE06's static structure, with no spin–orbit coupling. Even in the hybrids, a small isotropic part can be off by tens of per cent or more for that reason, as each record's tests on radicals show. Each cell has one k-point. For the same spin density a coupling goes as 1/S. Against measured couplings, HSE06's median error in size was 7% for nuclei other than transition-metal guests' own, which passed our check, and 39% for those, which missed it: d³ and d⁵ ions were too small, and the d⁷ and d⁸ ions of Co, Ni and Cu too large."], "members": [{"member": "Al_Si, S = 1", "note": "perhaps not the lowest state", "HSE06": 2.14, "DD-PBE0": 2.01, "r²SCAN": 3.4, "PBEsol": 2.43}, {"member": "B_Si, S = 1", "note": "perhaps not the lowest state. In PBEsol its spin has another shape than in HSE06, and is probably another state's.", "HSE06": 0.94, "DD-PBE0": 0.93, "r²SCAN": 1.22, "PBEsol": 1.04}, {"member": "v_Si, S = 3/2", "note": "another state is close; never the lowest charge; perhaps not the lowest state", "HSE06": -9.78, "DD-PBE0": -9.71, "r²SCAN": -10.4, "PBEsol": -10.9}], "agreement": {"margin": 1.0, "all methods": {"on_each_member's_sign": {"agree": 2, "disagree": 0, "too_close_to_tell": 1}, "on_each_pair's_order": {"agree": 3, "disagree": 0}}, "DD-PBE0 against HSE06": {"on_each_member's_sign": {"agree": 2, "disagree": 0, "too_close_to_tell": 1}, "on_each_pair's_order": {"agree": 3, "disagree": 0}, "mean_difference": -0.0233, "mean_absolute_difference_as_percent_of_the_mean_size": 1.6, "mean_absolute_difference_in_changes_between_members_as_percent_of_their_mean_size": 1.7}, "r²SCAN against HSE06": {"on_each_member's_sign": {"agree": 2, "disagree": 0, "too_close_to_tell": 1}, "on_each_pair's_order": {"agree": 3, "disagree": 0}, "mean_difference": 0.307, "mean_absolute_difference_as_percent_of_the_mean_size": 16.8, "mean_absolute_difference_in_changes_between_members_as_percent_of_their_mean_size": 15.8}, "PBEsol against HSE06": {"on_each_member's_sign": {"agree": 2, "disagree": 0, "too_close_to_tell": 1}, "on_each_pair's_order": {"agree": 3, "disagree": 0}, "mean_difference": -0.243, "mean_absolute_difference_as_percent_of_the_mean_size": 11.7, "mean_absolute_difference_in_changes_between_members_as_percent_of_their_mean_size": 11.8}}}]}